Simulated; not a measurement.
{"reaction": "TaH3Cl2 + SiH4 → TaH4Cl + SiH3Cl", "what": "Exchange of ligands in the gas: Cl on Ta changes places with H on the Si of SiH4.", "about": "One reaction of two uncharged molecules in the gas. The first is a precursor for atomic layer or chemical vapour deposition, a fragment of one or the product of its earlier exchanges, and the other a co-reactant, etchant, by-product or radical that it may meet. Such reactions run where doses overlap, and are only analogues of those on a surface. The reaction was listed by rule, so the same pair may react faster in another way, and its molecules may never have been made. Each is taken as a monomer, though some, such as BH3 and many of Al's, dimerise. Formulas show which atoms are joined, and no multiple bonds.", "method": {"program": "PySCF 2.15.1, in Gaussian basis sets with density fitting. Elements beyond Kr have scalar-relativistic core potentials, and lighter ones no relativity.", "search": "The learned potential OrbMol-v2 searched each molecule's shapes, conformers and spins. It sought the path from random guesses with the bonds half made, and by drawing the free molecules together, and followed each saddle down on both sides. Isomers of one complex are taken to interconvert freely.", "structures": "The lowest few forms of each molecule and the lowest path's saddles were relaxed in ωB97X-D3(BJ), in def2-TZVP with def2-SVP on C and H. So were that path's intermediates, and the reactants' complex and the deepest one where the potential binds them by over 34 kJ/mol, in one whole spin. That functional also gave the harmonic vibrations (by finite differences), the dipoles, the Mayer bond orders and the Hirshfeld charges, whose free atoms are spherical, spin-restricted Hartree–Fock ones.", "energies": "Single points on those structures in def2-TZVPD, with no counterpoise correction. ωB97M-V is the main method, and each molecule has the spin that is lowest in it. Open shells are unrestricted, and so is a singlet saddle, pair's complex or molecule with a partly filled d shell, where ωB97X-D3(BJ) finds that lower. Those states were tested for stability only in that functional, from which the others start. The d⁰ molecules of Cr, Ru and Os were tested too, unless a doubt says otherwise, but are taken as open shells only where all four functionals prefer that by 8 kJ/mol or more, since exact exchange favours it. Other singlet molecules are restricted and untested. r²SCAN has no exact exchange, and usually puts barriers too low. Spin–orbit coupling is left out, but for the levels of free O, OH and halogen atoms, which are from separate first-order PBE0 runs in our DFT code.", "CCSD(T)": "On restricted Hartree–Fock orbitals with a frozen core, in def2-TZVPP, plus MP2's change on going to def2-QZVPP. It isn't extrapolated to a complete basis. Transition metals' outer s and p shells, and the d shells of Ga to Br and In to I, are correlated in these valence bases with no counterpoise correction, which overbinds their saddles and complexes (by up to 26 kJ/mol, or 39%, in a few tests in MP2).", "thermal_terms": "Ideal gases at 1 bar, of rigid rotors with unscaled harmonic vibrations, each in one conformer. The entropy of modes under about 100 cm⁻¹ is damped by Grimme's formula. All the methods share these terms.", "rates": "Transition-state theory from the free reactants over each saddle, with Eckart's tunnelling. That is in series with their meeting, as hard spheres 5 Å across, and with the products' parting, by detailed balance with such a meeting (or for a single product, with its falling apart at kT/h). They're forward rates, in the limit of high pressure, with any complex in a steady state. An error of 10 kJ/mol changes one eightfold at 300 °C. The shared entropies' error can be tenfold too, and isn't in the spread."}, "known_errors": ["Against measurements on small molecules, ωB97M-V missed three of our five marks. Its reaction enthalpies are off by 7 kJ/mol on average (8%) in 27 cases with no transition metal, which passed, and by 20 (24%) in 14 with one, which missed. Its 16 rates of abstraction are off threefold on average, which passed. Its 12 other rates are off twentyfold, and their changes between like cases by 106%, which missed. The worst are its only two of transition metals: Ti(NMe2)4 with NH3 is ten million times too slow, for no known reason, and Fe(CO)4 with H2, which changes spin, 20,000 times too fast. Its 20 activation energies are off by 7 kJ/mol (42%), which missed. In that order CCSD(T), which lacks that Ti case, is off by 6%, 16%, elevenfold, eightfold and 21%. Four more cases have no calculated rate. Nearly all the rates are of silanes and germanes, and none is of Mo, W, Ru, Rh or Ir, nor of an exchange between centres, a silylation, an addition to an oxo or a transfer of O.", "In 47 random cases with a rate, most of them small, a separate search from other random starts gave one over ten times higher in 1 (2%), by 300,000 times, and over ten times lower in 2.", "DFT refines only the potential's lowest saddle for a stage, unless that fails. "], "molecules": {"TaH3Cl2": {"spin": "singlet", "reacting_bonds": ["Ta–Cl 2.26 Å, order 1.21"], "charges_e": ["Ta +0.52"], "dipole_D": 1.25, "symmetry_number": 2}, "SiH4": {"spin": "singlet", "reacting_bonds": ["Si–H 1.48 Å, order 0.96"], "charges_e": ["Si +0.29"], "dipole_D": 0.0, "symmetry_number": 12}, "TaH4Cl": {"spin": "singlet", "reacting_bonds": ["Ta–H 1.76 Å, order 0.97"], "charges_e": ["Ta +0.59"], "dipole_D": 1.27, "symmetry_number": 4}, "SiH3Cl": {"spin": "singlet", "reacting_bonds": ["Si–Cl 2.05 Å, order 1.13"], "charges_e": ["Si +0.34"], "dipole_D": 1.34, "symmetry_number": 3}}, "reaction_enthalpy_at_298_K_kJ_mol": {"ωB97M-V": 116.1, "PW6B95-D3(BJ)": 123.5, "PBE0-D3(BJ)": 123.8, "r²SCAN-D4": 128.5, "CCSD(T)": 131.6, "range": "15.5 kJ/mol, 12% of their mean size", "signs": "agree"}, "of_which_zero_point_kJ_mol": -5.1, "reaction_entropy_at_298_K_J_mol_K": 20.1, "ωB97M-V_reaction_free_energy_at_1_bar_kJ_mol": {"100 °C": 108.5, "200 °C": 106.2, "300 °C": 103.9, "400 °C": 101.5}, "paths": [{"whole_spin": "singlet", "tries": 192, "path": "The lowest found. A lower one may exist.", "stages": [{"saddle_between": "the reactants' complex and the products' complex, by descents in DFT", "imaginary_mode_cm-1": "269i", "enthalpy_over_the_free_reactants_at_298_K_kJ_mol": {"ωB97M-V": 80.0, "PW6B95-D3(BJ)": 66.0, "PBE0-D3(BJ)": 65.2, "r²SCAN-D4": 74.1, "CCSD(T)": 79.7, "range": "14.8 kJ/mol, 20% of their mean size", "signs": "agree"}, "of_which_zero_point_kJ_mol": 14.5, "entropy_at_298_K_J_mol_K": -160.5, "parting": ["Ta–Cl 2.53 Å, order 0.54", "Si–H 1.63 Å, order 0.53"], "forming": ["Ta–H 1.88 Å, order 0.40", "Si–Cl 2.37 Å, order 0.64"], "other_bonds_between_the_two": ["Ta–Si 2.66 Å, order 0.40", "Ta–H 2.11 Å, order 0.20"], "charge_on_the_first_reactants_atoms_e": -0.15, "structure_Å": "Ta 0.00 0.00 0.00; Cl -2.06 0.84 -0.46; Cl 1.59 1.31 -1.46; H 0.89 0.98 1.13; H -0.19 -1.72 0.23; H -0.18 -0.47 1.66; Si 2.30 -0.91 -1.00; H 2.46 -2.29 -1.51; H 3.66 -0.33 -1.06; H 1.88 -0.83 0.48; H 0.72 -1.06 -1.38"}], "lowest_complexes_found": [{"what": "the reactants' complex", "enthalpy_over_the_free_reactants_at_298_K_kJ_mol": {"ωB97M-V": -8.9, "PW6B95-D3(BJ)": -12.7, "PBE0-D3(BJ)": -14.8, "r²SCAN-D4": -11.9, "range": "5.9 kJ/mol, 49% of their mean size", "signs": "agree"}, "entropy_at_298_K_J_mol_K": -132.2, "parting": ["Ta–Cl 2.28 Å, order 1.18", "Si–H 1.51 Å, order 0.73"], "forming": ["Ta–H 2.14 Å, order 0.17", "Si–Cl 3.84 Å, order 0.00"], "other_bonds_between_the_two": ["Ta–Si 3.19 Å, order 0.19"], "charge_on_the_first_reactants_atoms_e": -0.08}]}], "rates": {"°C": [100, 200, 300, 400], "log10_rate_constant_cm3_per_molecule_and_s": {"ωB97M-V": [-26.1, -23.5, -21.9, -20.7], "PW6B95-D3(BJ)": [-25.7, -22.3, -20.6, -19.6], "PBE0-D3(BJ)": [-25.8, -22.3, -20.6, -19.6], "r²SCAN-D4": [-26.5, -23.0, -21.4, -20.2], "CCSD(T)": [-26.9, -23.6, -21.9, -20.7], "range": [1.2, 1.3, 1.3, 1.1]}, "ωB97M-V_log10_chance_per_collision": [-16.7, -14.2, -12.6, -11.4], "ωB97M-V_limited_at_300_°C_by": "a saddle", "ωB97M-V_tunnelling_factor_at_the_highest_saddle": [1.0, 1.0, 1.0, 1.0]}, "run_times": ["search over shapes, conformers and spins, with the learned potential OrbMol-v2, 4 runs (5 to 6 atoms): 12 to 15 s each on 4 vCPUs (AMD EPYC, Intel Xeon).", "ωB97X-D3(BJ) relaxations and vibrations, and single points in four functionals, in PySCF, 4 runs (5 to 6 atoms): 24 to 171 s each on 4 vCPUs (AMD EPYC).", "search for forms with the ligands in other places, with the learned potential OrbMol-v2, 2 runs (6 atoms): 18 to 27 s each on 4 vCPUs (AMD EPYC, Intel Xeon).", "ωB97X-D3(BJ) relaxations and vibrations, and single points in four functionals, in PySCF, 2 runs (6 atoms): 75 to 126 s each on 8 vCPUs (AMD EPYC, Intel Xeon).", "search for a reaction's path, with the learned potential OrbMol-v2, 2 runs (11 atoms): 269 to 434 s each on 16 vCPUs (AMD EPYC).", "ωB97X-D3(BJ) saddle search and vibrations, and single points in four functionals, in PySCF (11 atoms): 679 s on 8 vCPUs (AMD EPYC).", "ωB97X-D3(BJ) relaxation of a complex, its vibrations, and single points in four functionals, in PySCF (11 atoms): 353 s on 8 vCPUs (AMD EPYC).", "CCSD(T) in a triple-zeta basis, and MP2 in that and a quadruple-zeta one, in PySCF, 2 runs (6 to 11 atoms): 83 to 1,391 s each on 8 vCPUs (AMD EPYC).", "CCSD(T) in a triple-zeta basis, and MP2 in that and a quadruple-zeta one, in PySCF, 3 runs (5 to 6 atoms): 24 to 66 s each on 4 vCPUs (AMD EPYC)."]}